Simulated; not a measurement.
{"formula": "Y6RhBr10", "space_group": "P-1", "property": "Bader charges", "method": {"name": "r²SCAN+rVV10, with Bader's analysis of the density", "program": "our DFT code", "known_error": "In our tests on over 100 crystals, our DFT code's and VASP's mean charges of an element differed by 0.01 e in the median, and by about 0.3 e at most, in perchlorates, where our DFT code's match a calculation with all the electrons."}, "notes": ["Sites are numbered by element in the order of the structure's list, and are given only where an element's atoms differ by 0.05 e or more.", "A Bader charge is not an oxidation state: in a salt it's usually smaller, and in an alloy it also counts how the atoms share the space.", "Our own script averages the atoms' charges, and gives any maximum of the density on a bond between two like atoms of a non-metal or metalloid to those atoms.", "The remaining notes are on the crystal's structure and ground state.", "r²SCAN+rVV10 can choose the wrong magnetic order, or give one to a crystal that really has none."], "caution": "The crystal's structure or ground state is in some doubt; see the notes after the results.", "structure": {"cell": {"a": 7.239, "b": 8.975, "c": 9.097, "alpha": 108.78, "beta": 97.24, "gamma": 106.03}, "sites": [["Y", "2i", 0.0268, 0.7017, 0.9082], ["Y", "2i", 0.125, 0.0444, 0.7456], ["Y", "2i", 0.3741, 0.1426, 0.1839], ["Rh", "1a", 0, 0, 0], ["Br", "2i", 0.0896, 0.373, 0.8211], ["Br", "2i", 0.2011, 0.7302, 0.64], ["Br", "2i", 0.2666, 0.0885, 0.4654], ["Br", "2i", 0.3657, 0.4681, 0.278], ["Br", "2i", 0.4485, 0.8163, 0.088]], "relaxed_in": "r²SCAN+rVV10", "starting_structure": "a guess, made by putting other elements into another crystal's structure, and relaxing or resizing it with learned potentials"}, "values": {"mean_charges_e": {"Y": 1.79, "Rh": -3.07, "Br": -0.77}, "charges_of_unlike_sites_e": {"Br1": -0.77, "Br2": -0.76, "Br3": -0.78, "Br4": -0.73, "Br5": -0.8}, "mean_basin_volumes_Å3": {"Y": 16.2, "Rh": 36.7, "Br": 38.4}}, "ground_state": {"method": "r²SCAN+rVV10", "program": "our DFT code", "energy_above_hull_meV_per_atom": 0, "magnetic_order": "ferromagnetic", "kind_of_order_is_decided_in_this_method": false}, "notes_on_the_results": {"notes": ["The remaining notes are on the crystal's structure and ground state.", "The magnetic order is undecided, since a rougher run with opposed spins, which are slight within the atomic spheres, ended near or below parallel spins and wasn't followed up.", "In r²SCAN+rVV10, a gap as narrow as this crystal's is often half the real one, or less."]}, "run_times": {"this_property": ["Our DFT code, r²SCAN+rVV10 single point with Bader charges (17 atoms, 80 k-points, spin-polarised): 53 s on 16 vCPUs (AMD EPYC)."]}}